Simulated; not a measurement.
{"property": "energy of slip along a plane", "host": "Ag", "host_structure": "fcc", "slip": "slip by 1/6[1 1 -2] on (1 1 1), beside an intrinsic fault, as in twinning", "series": ["The slip by 1/6[1 1 -2] on (1 1 1), beside an intrinsic fault, as in twinning in fcc crystals", "Slip in fcc Ag"], "definition": "It's the generalised stacking-fault energy: the excess over the perfect crystal, for each unit of area, as the crystal above a plane slips on that below. Its highest value is the unstable fault energy, and isn't a dislocation's Peierls barrier. On the straight path the atoms and the cell relax only along the normal. No atom relaxes along the vector, and the plane keeps its smallest cell, so a lower route may exist.", "method": "r²SCAN, with plane waves and PAW, in a leaning periodic cell of 9 atoms with no vacuum, and one slip plane in its 21 Å. The learned potential PET-MAD mapped 77 shifts, up to 0.6 Å to either side of the straight path. It found no route over 4% lower, and r²SCAN's top fell by under 2% when it was shaken and freed sideways. The plane waves faded out smoothly about a cutoff of 420 eV, with Gaussian smearing of 0.2 eV, and energies are taken to zero width. It was relaxed on 16×16×2 (generalised) k-points, and its energy is on 30×30×4 (generalised). The DFT code's search for lower electronic states ran on each final structure, and included magnetic ones. PBEsol, RPBE and LDA repeated the highest points and the end as single points on r²SCAN's structures, at 330, 330 and 330 eV. The structures were scaled by 0.988 for PBEsol, 1.026 for RPBE and 0.975 for LDA, which brings the pure host to that functional's own volume. There is no spin–orbit coupling, and no vibration or temperature. Neighbours are listed out to 3.54 Å, or to 1.22 times the nearest one's distance if that is more.", "known_errors": "The energy of slip hasn't been checked against measurements. Cells half as long again moved six curves' tops by 0.3% on average. A search on a wider grid, with about four times the points, found no lower unbroken path for any of 20 curves drawn at random.", "geometry_r2SCAN": {"vector_in_the_printed_cells_ang": [1.451, 0.838, 0.0], "its_length_ang": 1.676, "gap_between_the_atomic_planes_ang": 2.37}, "straight_path": {"highest_energy_mJ_per_m2": {"r2SCAN": 112, "PBEsol": 134, "RPBE": 90.0, "LDA": 146}, "its_share_of_the_vector": 0.5, "steepest_slope_r2SCAN_GPa": 1.76, "curve_r2SCAN": {"share_of_the_vector": [0.0, 0.1, 0.2, 0.3, 0.4, 0.5, 0.6, 0.7, 0.8, 0.9, 1.0], "energy_mJ_per_m2": [20.4, 32.4, 59.3, 86.6, 106, 112, 105, 85.9, 58.6, 32.0], "restoring_stress_GPa": [0.0, 1.34, 1.76, 1.48, 0.81, 0.0, -0.82, -1.49, -1.76, -1.33, 0.0], "expansion_along_the_normal_ang": [0.04, 0.06, 0.07, 0.08, 0.07, 0.06, 0.04], "shortest_distance_across_the_plane_ang": ["Ag–Ag 2.90", "Ag–Ag 2.87", "Ag–Ag 2.85", "Ag–Ag 2.84", "Ag–Ag 2.84", "Ag–Ag 2.84", "Ag–Ag 2.84", "Ag–Ag 2.84", "Ag–Ag 2.85", "Ag–Ag 2.87", "Ag–Ag 2.90"]}, "at_the_highest_point_r2SCAN": {"on_the_coarser_mesh_mJ_per_m2": 112, "nearest_inequivalent_atoms": [{"element": "Ag", "height_ang": -3.6, "neighbours_ang": "9 Ag at 2.904, 3 Ag at 2.908", "bader_charge_e": 0.0}, {"element": "Ag", "height_ang": -1.22, "neighbours_ang": "2 Ag at 2.838, 6 Ag at 2.903, 3 Ag at 2.908, 2 Ag at 3.503", "bader_charge_e": 0.0}, {"element": "Ag", "height_ang": 1.22, "neighbours_ang": "2 Ag at 2.838, 9 Ag at 2.904, 2 Ag at 3.503", "bader_charge_e": 0.0}, {"element": "Ag", "height_ang": 3.59, "neighbours_ang": "12 Ag at 2.903", "bader_charge_e": 0.0}], "cell_ang": [[2.903, 0.0, 0.0], [1.451, 2.514, 0.0], [-0.726, 1.257, 21.41]], "atoms_ang": ["Ag 1.451 0.838 1.139", "Ag 2.903 1.676 3.508", "Ag 1.451 2.514 5.882", "Ag 2.903 1.676 8.259", "Ag 2.177 2.933 10.698", "Ag 2.177 1.257 13.071", "Ag 0.726 2.095 15.440", "Ag 2.177 2.933 17.810", "Ag 2.177 1.257 20.179"]}}, "energy_at_the_straight_path's_end_mJ_per_m2": {"PBEsol": 27.5, "RPBE": 14.7, "LDA": 31.2}, "perfect_crystal_r2SCAN": {"space_group": "Fm-3m (225)", "unstrained_cell_to_which_the_indices_refer": {"a_ang": 4.105, "b_ang": 4.105, "c_ang": 4.105, "alpha": 90.0, "beta": 90.0, "gamma": 90.0}, "bulk_modulus_at_fixed_shape_and_sites_GPa": 103, "atoms": [{"element": "Ag", "neighbours_ang": "12 Ag at 2.903", "bader_charge_e": 0.0}]}, "run_times": ["r²SCAN relaxation of the perfect crystal, in the DFT code (1 atoms): 11 s on 8 vCPUs (AMD EPYC).", "a search of paths of slip on the learned potential PET-MAD (5 atoms): 14 s on 16 vCPUs (AMD EPYC).", "r²SCAN single points of the perfect crystal, in the DFT code (9 atoms): 151 s on 8 vCPUs (Intel Xeon).", "r²SCAN relaxations and single points along a slip, in the DFT code (9 atoms): 2,135 s on 16 vCPUs (AMD EPYC).", "r²SCAN relaxations and single points along a slip, in the DFT code, in which at least one calculation stopped for want of memory (9 atoms): 282 s on 16 vCPUs (AMD EPYC).", "PBEsol search for the perfect crystal's volume, in the DFT code (1 atoms): 5 s on 8 vCPUs (AMD EPYC).", "PBEsol single points on r²SCAN's structures, in the DFT code (9 atoms): 223 s on 16 vCPUs (Intel Xeon).", "RPBE search for the perfect crystal's volume, in the DFT code (1 atoms): 6 s on 8 vCPUs (AMD EPYC).", "RPBE single points on r²SCAN's structures, in the DFT code (9 atoms): 240 s on 16 vCPUs (Intel Xeon).", "LDA search for the perfect crystal's volume, in the DFT code (1 atoms): 4 s on 8 vCPUs (AMD EPYC).", "LDA single points on r²SCAN's structures, in the DFT code (9 atoms): 101 s on 16 vCPUs (AMD EPYC)."]}